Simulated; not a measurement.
{"material": "Cc Ga₂S₃(010) on I-42d MgSiAs₂(110)", "family": "junctions of semiconductors and insulators", "design": {"substrate": "MgSiAs2", "film": "Ga2S3", "fit": 1}, "method": "One abrupt interface between two stoichiometric slabs in vacuum, at 0 K, with the film strained to the substrate. Indices are on the axes of each space group's standard setting. Each crystal was relaxed beforehand in r²SCAN+rVV10 in VASP. The learned potential PET-MAD ranked its faces and endings, and with D3 chose the arrangement, and but for magnetic metals and some other magnets set the film's thinning and inner displacements and each slab's far face, which DFT holds as they are. r²SCAN+rVV10 in our DFT code (PAW, 480 eV, dipole correction) relaxed up to 6 Å on each side of the interface, and the same atoms of each slab alone, for up to three pairs of endings. The values are those of the pair with the highest work of separation less the cost of its two cuts, which is the potential's less what the bare slabs gain in DFT. That pair's bare film is then compared, by its shape, with a table, made once beforehand, of the substrates that this library's calculations relaxed for the same cut of its face. Here the most like of them lies clearly above the lowest in a cell that tiles this one, of those with no more paired anions. So the film is also started from that lowest slab, strained to fit, and relaxed and run in the same way as the search's. It ends 0.20 J/m² lower, so the work of separation, the film's bare levels and the dipole are that film's. The field that carries the film's band edges to the interface in the joined cell is still fitted with the search's own film. Band edges are those of the unstrained bulk crystals in HSE06, plus any spin–orbit shift, lined up by the atoms' potentials in each slab's middle, and followed to the interface along any field there. The spin–orbit shifts of MgSiAs₂ and Ga₂S₃ are from r²SCAN in VASP.", "check_against_measurements": {"summary": "The valence offsets were compared with published measurements on 103 pairs, whatever face was measured, and the conduction offsets on 40, many of them derived from measured gaps. They were 0.91 and 0.93 eV off (root mean square). Half of the valence offsets were within 0.38 eV, but 19 missed by over 1 eV, and the worst by 3.9 eV. Sorted afterwards, those with a face that is said to be made neutral by a partly filled plane, or with a warning of a field, did no better than predicting no change, and those with a gap of over 6 eV were about 1.2 eV off. The work and the dipole are unchecked. About a fifth of the library was added after this comparison: most of its magnets, ordered alloys and semimetals, every crystal of over 24 atoms, and those with Pr, Nd or a noble gas.", "properties": {"valence offset": {"bar": "missed, with a mean error in a change of 0.92 eV, against a bar of 0.35 and 1.76 for predicting no change", "least_change_taken_as_resolved": "0.95 eV"}, "conduction offset": {"bar": "missed, with a mean error in a change of 0.70 eV, against a bar of 0.35 and 1.42 for predicting no change", "least_change_taken_as_resolved": "0.95 eV"}}}, "known_limit": "Our DFT code often warns that a k-mesh, which is shifted off Γ, lacks the crystal's symmetry. For 107 bulk crystals with that warning, the HSE06 gaps were within 0.1 eV of VASP's. Its effect on the slabs is untested.", "warnings": ["Nothing tests how far the two crystals would react in time, or whether this interface could be grown. Other faces, endings or oxygen contents can give very different values."], "caution": "Some of these results are doubtful; see the notes after them.", "substrate": {"formula": "MgSiAs2", "space_group": "I-42d", "lattice_lengths_A": [5.901, 5.901, 10.67], "face": "(110)", "cells_in_the_ending": 1, "outer_planes_before_relaxing": "MgSiAs, As at 0.3 Å, MgSiAs at 2.2 Å, As at 2.4 Å", "on_the_relaxed_bare_face": "each element's outermost atom lies at a depth of 0.0 Å for As, 0.8 Å for Mg and 0.9 Å for Si", "hse06_gap_eV": 1.76, "r2scan_rvv10_gap_without_spin_orbit_coupling_eV": 1.47, "spin_orbit_coupling_included": true, "bare_ionisation_energy_eV": 5.51, "bare_electron_affinity_eV": 3.75}, "film": {"formula": "Ga2S3", "space_group": "Cc", "lattice_lengths_A": [11.11, 6.403, 7.027], "face": "(010)", "cells_in_the_ending": 1, "outer_planes_before_relaxing": "GaS, GaS₂ at 2.1 Å (the cut goes through a plane of Ga₂S₃, and leaves it partly filled, with GaS)", "on_the_relaxed_bare_face": "each element's outermost atom lies at a depth of 0.0 Å for S and 1.0 Å for Ga", "note": "The lattice lengths are the unstrained crystal's, and the bare levels the strained film's.", "hse06_gap_eV": 2.98, "r2scan_rvv10_gap_without_spin_orbit_coupling_eV": 2.33, "spin_orbit_coupling_included": true, "bare_ionisation_energy_eV": 7.04, "bare_electron_affinity_eV": 4.06}, "fit": "2 cells of Ga₂S₃(010) on 3 of MgSiAs₂(110), with [001] along [1-11], in 133.6 Å² and 252 atoms; the film is strained by +4.0% and −4.0% in the plane and +0.1% along its normal", "values": {"valence_offset_eV": -0.7, "conduction_offset_eV": 0.52, "work_of_separation_J_per_m2": 0.41, "shortest_distance_across_A": 2.28, "interface_dipole_eV": null, "alignment": "straddling (type I), with the lower conduction edge in MgSiAs₂ and the higher valence edge in MgSiAs₂"}, "standard_errors": {}, "definitions": {"valence_offset_eV": "The film's valence edge less the substrate's.", "conduction_offset_eV": "The film's conduction edge less the substrate's.", "work_of_separation_J_per_m2": "The energy to part the interface into two relaxed slabs, with the film still strained.", "shortest_distance_across_A": "The shortest distance between an atom of the substrate and one of the film.", "interface_dipole_eV": "How far joining raises the film's levels against the substrate's, from where a common vacuum level puts them."}, "search": ["the learned potential PET-MAD, with D3's dispersion, relaxed 32 placings, and has a work of separation of 0.62 J/m² for this one, against its own bare slabs", "MgSiAs₂ ends, before relaxing and in one cell of its face, in MgSiAs, As at 0.3 Å, MgSiAs at 2.2 Å, As at 2.4 Å", "Ga₂S₃ ends, before relaxing and in one cell of its face, in GaS, GaS₂ at 2.1 Å (the cut goes through a plane of Ga₂S₃, and leaves it partly filled, with GaS)"], "other_endings": [], "bonding": "shortest distance across 2.28 Å (S–Si, the film's atom first); contacts within 1.17 times their covalent radii and 0.7 Å of both atoms' shortest: S–Si 0.7 per nm² at 2.28 Å, S–As 0.7 per nm² at 2.41 Å, Ga–As 2.2 per nm² at 2.42–2.47 Å, S–Mg 1.5 per nm² at 2.42–2.68 Å, Ga–Mg 0.7 per nm² at 3.05 Å", "structure": {"cell_A": [[6.773, 0.0, 0.0], [1.878, 19.72, 0.0], [0.0, 0.0, 57.6]], "symbols": "As Mg Si As As Mg Si As As Mg Si As As Mg Si As As Mg Si As As Mg Si As As Mg Si As As Mg Si As As Mg Si As As Mg Si As As Mg Si As As Mg Si As As Mg Si As As Mg Si As As Mg Si As As Mg Si As As Mg Si As As Mg Si As As Mg Si As As Mg Si As As Mg Si As As Mg Si As As Mg Si As As Mg Si As As Mg Si As As Mg Si As As Mg Si As As Mg Si As As Mg Si As As Mg Si As As Mg Si As As Mg Si As As Mg Si As S Ga S S Ga Ga S S S Ga Ga S S S Ga Ga S S S Ga Ga S S S Ga Ga S S S Ga Ga S S S Ga Ga S S S Ga Ga S S S Ga Ga S S S Ga Ga S S S Ga Ga S S Ga S S Ga S S Ga Ga S S S Ga Ga S S S Ga Ga S S S Ga Ga S S S Ga Ga S S S Ga Ga S S S Ga Ga S S S Ga Ga S S S Ga Ga S S S Ga Ga S S S Ga Ga S S Ga S", "substrate_atoms": 132, "positions_from_the_learned_potential_A": [[2.39, 0.63, 7.13], [2.84, 3.06, 7.91], [2.37, 19.59, 8.01], [5.25, 4.17, 7.56], [5.78, 0.91, 9.46], [3.32, 0.01, 9.55], [5.98, 3.27, 9.62], [1.44, 4.01, 9.86], [4.84, 3.98, 11.58], [8.63, 19.71, 11.74], [2.59, 3.29, 11.76], [2.43, 0.93, 11.87], [1.61, 4.23, 13.67], [5.96, 3.29, 13.82], [3.39, -0.0, 13.82], [5.63, 0.7, 13.97], [2.24, 0.7, 15.76], [2.57, 3.29, 15.91], [0.0, 0.0, 15.91], [5.0, 4.23, 16.06], [5.81, 0.94, 17.85], [1.75, 6.57, 18.0], [5.96, 3.29, 18.0], [1.43, 3.99, 18.15], [4.81, 3.99, 19.93], [0.0, 0.0, 20.08], [2.57, 3.29, 20.08], [2.43, 0.94, 20.23], [1.61, 4.23, 22.02], [5.96, 3.29, 22.17], [3.39, -0.0, 22.17], [5.63, 0.7, 22.32], [2.23, 0.75, 24.13], [2.56, 3.36, 24.31], [6.76, 0.0, 24.28], [5.05, 4.19, 24.47], [5.84, 0.88, 26.29], [1.88, 6.93, 26.5], [6.01, 3.23, 26.43], [1.47, 4.19, 26.65], [5.05, 3.55, 28.58], [8.48, 19.45, 28.66], [2.85, 3.02, 28.09], [2.2, 0.96, 28.76], [0.76, 7.2, 7.13], [1.21, 9.64, 7.91], [5.64, 6.44, 8.01], [3.62, 10.74, 7.56], [4.15, 7.48, 9.46], [1.69, 6.58, 9.55], [4.35, 9.84, 9.62], [6.58, 10.58, 9.86], [3.21, 10.55, 11.58], [5.12, 6.57, 11.74], [0.96, 9.86, 11.76], [0.8, 7.51, 11.87], [6.75, 10.8, 13.67], [4.33, 9.86, 13.82], [1.75, 6.57, 13.82], [4.0, 7.28, 13.97], [7.38, 7.28, 15.76], [0.94, 9.86, 15.91], [5.14, 6.57, 15.91], [3.37, 10.8, 16.06], [4.18, 7.51, 17.85], [6.9, 13.15, 18.0], [4.33, 9.86, 18.0], [6.57, 10.56, 18.15], [3.18, 10.56, 19.93], [5.14, 6.57, 20.08], [0.94, 9.86, 20.08], [0.8, 7.51, 20.23], [6.75, 10.8, 22.02], [4.33, 9.86, 22.17], [1.75, 6.57, 22.17], [4.0, 7.28, 22.32], [7.45, 7.23, 24.13], [7.68, 9.85, 24.23], [5.21, 6.54, 24.22], [3.34, 10.75, 24.39], [4.43, 7.46, 26.22], [6.72, 13.36, 26.52], [4.44, 9.86, 26.28], [6.59, 10.77, 26.39], [3.14, 10.57, 28.19], [5.15, 6.16, 28.49], [1.14, 9.27, 27.61], [6.74, 8.19, 29.32], [5.9, 13.77, 7.13], [6.35, 16.21, 7.91], [4.01, 13.02, 8.01], [1.98, 17.31, 7.56], [2.52, 14.06, 9.46], [6.83, 13.15, 9.55], [2.72, 16.42, 9.62], [4.95, 17.15, 9.86], [8.35, 17.12, 11.58], [3.49, 13.14, 11.74], [6.1, 16.43, 11.76], [5.94, 14.08, 11.87], [5.12, 17.37, 13.67], [2.69, 16.43, 13.82], [6.9, 13.15, 13.82], [2.37, 13.85, 13.97], [5.75, 13.85, 15.76], [6.08, 16.43, 15.91], [3.51, 13.15, 15.91], [1.74, 17.37, 16.06], [2.55, 14.09, 17.85], [5.26, 19.72, 18.0], [2.69, 16.43, 18.0], [4.94, 17.14, 18.15], [8.32, 17.14, 19.93], [3.51, 13.15, 20.08], [6.08, 16.43, 20.08], [5.94, 14.09, 20.23], [5.12, 17.37, 22.02], [2.69, 16.43, 22.17], [6.9, 13.15, 22.17], [2.37, 13.85, 22.32], [5.72, 13.82, 24.1], [6.07, 16.4, 24.19], [3.48, 13.11, 24.25], [1.68, 17.39, 24.33], [2.43, 14.09, 26.11], [5.19, 19.71, 26.41], [2.59, 16.45, 26.27], [4.86, 17.12, 26.31], [8.25, 16.9, 28.28], [3.64, 13.29, 28.24], [5.98, 16.18, 28.16], [5.96, 14.01, 28.91], [2.86, 2.94, 50.47], [3.91, 4.16, 49.03], [0.56, 0.78, 48.47], [5.98, 4.35, 48.51], [2.46, 1.97, 48.43], [5.84, 2.34, 47.49], [7.93, 17.28, 47.38], [2.16, 4.14, 47.47], [4.1, 0.97, 47.35], [2.55, 18.85, 46.88], [1.77, 3.86, 45.26], [4.65, 5.7, 45.25], [4.11, 18.93, 45.38], [6.65, 2.54, 45.28], [7.44, 16.92, 45.23], [4.07, 17.0, 44.26], [3.25, 2.47, 44.19], [7.27, 18.89, 44.19], [1.3, 5.77, 44.08], [5.13, 3.77, 44.06], [6.53, 18.59, 42.14], [0.88, 0.83, 42.07], [5.87, 4.18, 42.04], [4.66, 17.28, 42.03], [2.71, 2.21, 41.93], [6.1, 2.21, 41.07], [8.04, 17.28, 40.97], [2.48, 4.18, 40.97], [4.27, 0.83, 40.94], [3.14, 18.59, 40.87], [1.73, 3.8, 38.93], [4.74, 5.76, 38.86], [3.89, 18.97, 38.84], [6.64, 2.49, 38.83], [7.51, 17.0, 38.73], [4.12, 17.0, 37.87], [3.25, 2.49, 37.76], [7.28, 18.97, 37.76], [1.35, 5.76, 37.74], [5.12, 3.8, 37.66], [6.57, 18.57, 35.73], [0.86, 0.84, 35.72], [5.85, 4.08, 35.6], [4.69, 17.27, 35.6], [2.67, 2.21, 35.56], [6.03, 2.1, 34.58], [8.13, 17.45, 34.41], [2.68, 4.15, 34.51], [4.17, 0.77, 34.54], [3.26, 18.71, 34.5], [1.09, 4.06, 33.06], [4.52, 5.71, 32.43], [3.75, 18.89, 32.25], [6.6, 2.42, 32.44], [7.44, 17.18, 32.18], [4.18, 16.69, 31.63], [7.42, 19.23, 31.08], [0.97, 5.74, 31.55], [5.28, 19.43, 30.47], [4.65, 17.4, 29.51], [3.8, 12.8, 50.47], [4.85, 14.02, 49.03], [1.49, 10.64, 48.47], [6.92, 14.21, 48.51], [3.4, 11.83, 48.43], [6.78, 12.2, 47.49], [6.99, 7.42, 47.38], [3.1, 14.0, 47.47], [5.04, 10.83, 47.35], [1.61, 8.99, 46.88], [2.7, 13.72, 45.26], [5.58, 15.56, 45.25], [3.17, 9.07, 45.38], [7.59, 12.4, 45.28], [6.5, 7.06, 45.23], [3.13, 7.14, 44.26], [4.19, 12.33, 44.19], [6.33, 9.03, 44.19], [2.24, 15.63, 44.08], [6.07, 13.63, 44.06], [5.59, 8.73, 42.14], [1.82, 10.69, 42.07], [6.8, 14.04, 42.04], [3.72, 7.42, 42.03], [3.65, 12.07, 41.93], [7.04, 12.07, 41.07], [7.1, 7.42, 40.97], [3.42, 14.04, 40.97], [5.21, 10.69, 40.94], [2.2, 8.73, 40.87], [2.67, 13.66, 38.93], [5.68, 15.62, 38.86], [2.95, 9.11, 38.84], [7.57, 12.35, 38.83], [6.57, 7.14, 38.73], [3.18, 7.14, 37.87], [4.19, 12.35, 37.76], [6.34, 9.11, 37.76], [2.29, 15.62, 37.74], [6.06, 13.66, 37.66], [5.48, 8.75, 35.78], [1.74, 10.71, 35.72], [6.81, 13.97, 35.62], [3.62, 7.45, 35.61], [3.59, 12.07, 35.54], [6.97, 12.0, 34.56], [6.98, 7.47, 34.6], [3.65, 14.01, 34.46], [5.1, 10.65, 34.52], [2.1, 8.8, 34.48], [2.09, 13.91, 32.96], [5.83, 15.72, 32.61], [2.56, 9.1, 32.33], [7.51, 12.33, 32.4], [6.15, 7.18, 32.48], [2.89, 6.99, 31.69], [5.9, 9.18, 31.29], [2.22, 15.57, 31.39], [4.4, 8.95, 29.46], [3.12, 7.09, 29.39]], "relaxed_positions_A": [[2.39, 0.63, 7.13], [2.84, 3.06, 7.91], [2.37, 19.59, 8.01], [5.25, 4.17, 7.56], [5.78, 0.91, 9.46], [3.32, 0.01, 9.55], [5.98, 3.27, 9.62], [1.44, 4.01, 9.86], [4.84, 3.98, 11.58], [8.63, 19.71, 11.74], [2.59, 3.29, 11.76], [2.43, 0.93, 11.87], [1.61, 4.23, 13.67], [5.96, 3.29, 13.82], [3.39, 0.0, 13.82], [5.63, 0.7, 13.97], [2.24, 0.7, 15.76], [2.57, 3.29, 15.91], [0.0, 0.0, 15.91], [5.0, 4.23, 16.06], [5.81, 0.94, 17.85], [1.75, 6.57, 18.0], [5.96, 3.29, 18.0], [1.43, 3.99, 18.15], [4.81, 3.99, 19.93], [0.0, 0.0, 20.08], [2.57, 3.29, 20.08], [2.43, 0.94, 20.23], [1.61, 4.23, 22.02], [5.96, 3.29, 22.17], [3.39, 0.0, 22.17], [5.63, 0.7, 22.32], [2.22, 0.74, 24.13], [2.56, 3.35, 24.3], [6.75, -0.02, 24.27], [5.05, 4.19, 24.48], [5.86, 0.88, 26.29], [1.85, 6.91, 26.51], [6.01, 3.22, 26.43], [1.47, 4.17, 26.65], [5.08, 3.56, 28.58], [8.48, 19.45, 28.65], [2.87, 3.03, 28.11], [2.19, 1.0, 28.84], [0.76, 7.2, 7.13], [1.21, 9.64, 7.91], [5.64, 6.44, 8.01], [3.62, 10.74, 7.56], [4.15, 7.48, 9.46], [1.69, 6.58, 9.55], [4.35, 9.84, 9.62], [6.58, 10.58, 9.86], [3.21, 10.55, 11.58], [5.12, 6.57, 11.74], [0.96, 9.86, 11.76], [0.8, 7.51, 11.87], [6.75, 10.8, 13.67], [4.33, 9.86, 13.82], [1.75, 6.57, 13.82], [4.0, 7.28, 13.97], [7.38, 7.28, 15.76], [0.94, 9.86, 15.91], [5.14, 6.57, 15.91], [3.37, 10.8, 16.06], [4.18, 7.51, 17.85], [6.9, 13.15, 18.0], [4.33, 9.86, 18.0], [6.57, 10.56, 18.15], [3.18, 10.56, 19.93], [5.14, 6.57, 20.08], [0.94, 9.86, 20.08], [0.8, 7.51, 20.23], [6.75, 10.8, 22.02], [4.33, 9.86, 22.17], [1.75, 6.57, 22.17], [4.0, 7.28, 22.32], [7.44, 7.22, 24.14], [7.7, 9.85, 24.22], [5.2, 6.54, 24.22], [3.36, 10.76, 24.39], [4.41, 7.46, 26.2], [6.75, 13.37, 26.53], [4.49, 9.86, 26.24], [6.63, 10.78, 26.38], [3.21, 10.57, 28.16], [5.19, 6.17, 28.42], [1.19, 9.31, 27.62], [6.83, 8.17, 29.29], [5.9, 13.77, 7.13], [6.35, 16.21, 7.91], [4.01, 13.02, 8.01], [1.98, 17.31, 7.56], [2.52, 14.06, 9.46], [6.83, 13.15, 9.55], [2.72, 16.42, 9.62], [4.95, 17.15, 9.86], [8.35, 17.12, 11.58], [3.49, 13.14, 11.74], [6.1, 16.43, 11.76], [5.94, 14.08, 11.87], [5.12, 17.37, 13.67], [2.69, 16.43, 13.82], [6.9, 13.15, 13.82], [2.37, 13.85, 13.97], [5.75, 13.85, 15.76], [6.08, 16.43, 15.91], [3.51, 13.15, 15.91], [1.74, 17.37, 16.06], [2.55, 14.09, 17.85], [5.26, 19.72, 18.0], [2.69, 16.43, 18.0], [4.94, 17.14, 18.15], [8.32, 17.14, 19.93], [3.51, 13.15, 20.08], [6.08, 16.43, 20.08], [5.94, 14.09, 20.23], [5.12, 17.37, 22.02], [2.69, 16.43, 22.17], [6.9, 13.15, 22.17], [2.37, 13.85, 22.32], [5.74, 13.82, 24.12], [6.05, 16.4, 24.2], [3.49, 13.12, 24.24], [1.67, 17.37, 24.34], [2.45, 14.1, 26.11], [5.19, 19.73, 26.41], [2.58, 16.46, 26.3], [4.84, 17.15, 26.34], [8.25, 16.9, 28.31], [3.7, 13.28, 28.2], [5.99, 16.19, 28.17], [5.99, 14.04, 28.93], [2.82, 2.92, 50.51], [3.88, 4.15, 49.07], [0.52, 0.77, 48.51], [5.95, 4.34, 48.55], [2.43, 1.96, 48.47], [5.81, 2.32, 47.53], [7.9, 17.27, 47.42], [2.13, 4.13, 47.51], [4.07, 0.96, 47.39], [2.52, 18.84, 46.92], [1.73, 3.84, 45.3], [4.61, 5.69, 45.29], [4.07, 18.91, 45.42], [6.62, 2.53, 45.32], [7.41, 16.91, 45.27], [4.03, 16.99, 44.3], [3.22, 2.45, 44.23], [7.24, 18.88, 44.23], [1.27, 5.76, 44.12], [5.09, 3.76, 44.1], [6.49, 18.58, 42.18], [0.85, 0.82, 42.11], [5.83, 4.16, 42.08], [4.62, 17.26, 42.07], [2.68, 2.2, 41.97], [6.07, 2.2, 41.11], [8.01, 17.26, 41.01], [2.45, 4.17, 41.0], [4.24, 0.82, 40.98], [3.11, 18.57, 40.91], [1.7, 3.79, 38.97], [4.71, 5.75, 38.9], [3.86, 18.95, 38.87], [6.6, 2.48, 38.87], [7.47, 16.99, 38.77], [4.09, 16.99, 37.9], [3.21, 2.47, 37.8], [7.24, 18.96, 37.8], [1.32, 5.75, 37.78], [5.08, 3.78, 37.7], [6.54, 18.56, 35.76], [0.84, 0.82, 35.77], [5.85, 4.07, 35.65], [4.66, 17.27, 35.64], [2.64, 2.2, 35.59], [6.03, 2.1, 34.62], [8.11, 17.45, 34.44], [2.65, 4.15, 34.57], [4.17, 0.77, 34.58], [3.23, 18.7, 34.52], [1.09, 4.07, 33.07], [4.51, 5.7, 32.5], [3.74, 18.88, 32.29], [6.6, 2.42, 32.48], [7.42, 17.17, 32.2], [4.16, 16.68, 31.65], [7.43, 19.22, 31.11], [0.98, 5.74, 31.56], [5.3, 19.41, 30.49], [4.63, 17.4, 29.54], [3.76, 12.78, 50.51], [4.82, 14.01, 49.07], [1.46, 10.63, 48.51], [6.89, 14.2, 48.55], [3.37, 11.82, 48.47], [6.75, 12.18, 47.53], [6.96, 7.41, 47.42], [3.07, 13.99, 47.51], [5.01, 10.82, 47.39], [1.58, 8.98, 46.92], [2.67, 13.7, 45.3], [5.55, 15.55, 45.29], [3.13, 9.05, 45.42], [7.56, 12.39, 45.32], [6.47, 7.05, 45.27], [3.09, 7.13, 44.3], [4.16, 12.31, 44.23], [6.3, 9.02, 44.23], [2.21, 15.62, 44.12], [6.03, 13.62, 44.1], [5.56, 8.72, 42.18], [1.79, 10.68, 42.11], [6.77, 14.02, 42.08], [3.69, 7.4, 42.07], [3.62, 12.06, 41.97], [7.01, 12.06, 41.11], [7.07, 7.4, 41.01], [3.39, 14.03, 41.0], [5.17, 10.68, 40.98], [2.17, 8.71, 40.91], [2.64, 13.65, 38.97], [5.64, 15.61, 38.9], [2.92, 9.09, 38.87], [7.54, 12.33, 38.87], [6.53, 7.13, 38.77], [3.15, 7.13, 37.9], [4.15, 12.33, 37.8], [6.3, 9.1, 37.8], [2.26, 15.61, 37.78], [6.02, 13.64, 37.7], [5.46, 8.73, 35.81], [1.72, 10.69, 35.77], [6.81, 13.96, 35.67], [3.6, 7.43, 35.65], [3.55, 12.04, 35.57], [6.95, 11.98, 34.63], [6.96, 7.46, 34.63], [3.62, 13.99, 34.51], [5.08, 10.64, 34.57], [2.07, 8.78, 34.5], [2.06, 13.91, 33.01], [5.81, 15.71, 32.66], [2.58, 9.09, 32.38], [7.45, 12.35, 32.48], [6.13, 7.17, 32.48], [2.92, 6.99, 31.7], [5.93, 9.15, 31.31], [2.2, 15.57, 31.43], [4.49, 8.96, 29.44], [3.18, 7.1, 29.41]], "largest_force_eV_per_A": 0.069}, "notes_on_the_results": {"warnings": ["Ga₂S₃'s bare levels, and so the dipole, are those of its partly filled plane, and may be far from a real surface's. So may the line-up, where the crystals hardly bond.", "The joined cell has rearranged, moving an atom of As in MgSiAs₂ by 1.2 Å and an atom of Ga in Ga₂S₃ by 1.8 Å, and another search could end elsewhere.", "Alone, the slab of Ga₂S₃ has rearranged, moving an atom of S by 3.8 Å. Its bare levels are that slab's, and the work is measured against it.", "The joined cell is the search's own, and wasn't started again from the lower bare film, so it may not be the lowest. A lower one would have a higher work, and could have another line-up and dipole.", "The comparison with measurements had each search's own bare slabs and joined cell, so it doesn't test a work that is found this way."], "why_null": "Values of interface_dipole_eV that aren't known to be sound are left out."}, "run_times": ["structure search with the learned potential PET-MAD and D3 (252 atoms): 850 s on 16 vCPUs (AMD EPYC).", "r²SCAN+rVV10 potentials and edges of a bulk crystal in our DFT code, 2 runs (8 to 10 atoms): 14 to 16 s each on 16 vCPUs (Intel Xeon).", "HSE06 band edges of a bulk crystal in our DFT code, 2 runs (8 to 10 atoms): 13 to 16 s each on 16 vCPUs (AMD EPYC).", "r²SCAN+rVV10 relaxation of a slab in our DFT code (252 atoms): 952 s on 60 vCPUs (Intel Xeon).", "r²SCAN+rVV10 single point of a slab in our DFT code (252 atoms): 278 s on 60 vCPUs (Intel Xeon).", "r²SCAN+rVV10 relaxation of a slab in our DFT code, 2 runs (120 to 132 atoms): 313 to 366 s each on 16 vCPUs (Intel Xeon).", "r²SCAN+rVV10 single point of a slab in our DFT code, 2 runs (120 to 132 atoms): 147 to 342 s each on 16 vCPUs (Intel Xeon).", "r²SCAN+rVV10 relaxation of the film that starts from the table's slab in our DFT code (120 atoms): 643 s on 16 vCPUs (Intel Xeon).", "r²SCAN+rVV10 single point of the film that starts from the table's slab in our DFT code (120 atoms): 148 s on 16 vCPUs (Intel Xeon).", "HSE06 band edges of MgSiAs₂, at listed points and over the zone, in our DFT code (8 atoms): 13 s on 16 vCPUs (AMD EPYC).", "HSE06 band edges of Ga₂S₃, at listed points and over the zone, in our DFT code (10 atoms): 22 s on 16 vCPUs (AMD EPYC)."]}